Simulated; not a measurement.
{"material": "Pbam Y₄C₅(010) on P-4m2 InGaSb₂(100) [zincblende (110)]", "family": "metals on semiconductors and insulators", "design": {"substrate": "InGaSb2", "film": "Y4C5", "fit": 1}, "method": "One abrupt interface between two stoichiometric slabs in vacuum, at 0 K, with the film strained to the substrate. Indices are on the axes of each space group's standard setting. Each crystal was relaxed beforehand in r²SCAN+rVV10 in VASP. The learned potential PET-MAD ranked its faces and endings, and with D3 chose the arrangement, and but for magnetic metals and some other magnets set the film's thinning and inner displacements and each slab's far face, which DFT holds as they are. r²SCAN+rVV10 in our DFT code (PAW, 480 eV, dipole correction) relaxed up to 6 Å on each side of the interface, and the same atoms of each slab alone, for up to three pairs of endings. The values are those of the pair with the highest work of separation less the cost of its two cuts, which is the potential's less what the bare slabs gain in DFT. Band edges are those of the unstrained bulk crystals in HSE06, plus any spin–orbit shift from r²SCAN in VASP, lined up by the atoms' potentials in each slab's middle, and followed to the interface along any field there.", "check_against_measurements": {"summary": "The barriers were compared with published measurements on 249 pairs, whatever face was measured and with a pair's two barriers related by its measured gap, and were 0.45 eV off for electrons and 0.53 for holes (root mean square), with the largest misses on wide gaps. Their differences between two substrates under one metal beat predicting none, though for electrons only narrowly without the gaps of over 5 eV, but those between two metals on one substrate didn't: they were 0.44 eV off against 0.38, though 70% of those measured at 0.2 eV or more had the right sign. The works were compared with those of 62 pairs, mostly from liquid drops on ceramics or glass and then raised by 28% (the median by which the solid metals' calculated surface energies exceed their liquids' measured surface tensions), and were 0.76 J/m² too high on average, most of all on nitrides, SiC and diamond, and their differences were worse than predicting none (1.04 against 0.54 J/m²). The dipole is unchecked. Where two metals' barriers were calculated to differ by 0.65 eV or more, the measured difference was typically a third of that, so a ranking of metals is the calculation's, and may not hold in real contacts. The 25 electron barriers that were calculated at 0.6 eV or less, with 1.5 eV or more for holes, were 0.5 eV too low on average. About a fifth of the library was added after this comparison: most of its magnets, ordered alloys and semimetals, every crystal of over 24 atoms, and those with Pr, Nd or a noble gas. Eleven electron barriers with those metals, seven of them Cr's, were then 0.77 eV off, or 0.43 without Cr on BN, which was 2.2 eV too low. Three more were stopped unfinished.", "properties": {"electron barrier": {"bar": "missed, with an error in a change of substrate of 0.63 eV, against a bar of 0.40 and 1.31 for predicting no change", "least_change_taken_as_resolved": "0.65 eV"}, "hole barrier": {"bar": "missed, with an error in a change of substrate of 0.80 eV, against a bar of 0.40 and 1.71 for predicting no change", "least_change_taken_as_resolved": "0.8 eV"}}, "failed": {"a barrier's change between two metals on one substrate": "an error of 0.44 eV, against a bar of 0.40 and 0.38 for predicting no change", "work of separation": "an error in a change of 1.04 J/m², against a bar of 0.45 and 0.54 for predicting no change"}}, "known_limit": "Against measurements of liquid metals on crystals with a gap, this method's works of separation did worse than predicting no change. They are those of ideal, clean faces, and can be many times the measured ones, above all on diamond, SiC and nitrides.", "warnings": ["Under this face, InGaSb₂'s ordered cell has planes with unlike shares of In and Ga, where a random alloy's are alike. So its bare levels and the values belong to this ordering and ending, and needn't be the alloy's.", "InGaSb₂ is a small ordered cell, which stands for a crystal whose mixed atoms are usually disordered. Its gap and band edges may differ from a random one's by a few tenths of an eV.", "Nothing tests how far the two crystals would react in time, or whether this interface could be grown. Other faces, endings or oxygen contents can give very different values."], "caution": "Some of these results are doubtful; see the notes after them.", "substrate": {"formula": "InGaSb2", "space_group": "P-4m2", "lattice_lengths_A": [4.445, 4.445, 6.388], "face": "(100)", "cells_in_the_ending": 1, "outer_planes_before_relaxing": "GaSb, InSb at 2.2 Å", "on_the_relaxed_bare_face": "each element's outermost atom lies at a depth of 0.0 Å for Sb, 0.9 Å for Ga and 2.4 Å for In", "hse06_gap_eV": 0.11, "r2scan_rvv10_gap_without_spin_orbit_coupling_eV": 0.06, "spin_orbit_coupling_included": true, "bare_ionisation_energy_eV": 4.58, "bare_electron_affinity_eV": 4.47}, "film": {"formula": "Y4C5", "space_group": "Pbam", "lattice_lengths_A": [6.567, 11.939, 3.661], "face": "(010)", "cells_in_the_ending": 1, "outer_planes_before_relaxing": "Y, C at 0.5 Å, Y at 1.0 Å, C at 2.4 Å", "on_the_relaxed_bare_face": "each element's outermost atom lies at a depth of 0.0 Å for Y and 0.5 Å for C", "note": "The lattice lengths are the unstrained crystal's, and the bare levels the strained film's.", "bare_work_function_eV": 3.15}, "fit": "6 cells of Y₄C₅(010) on 5 of InGaSb₂(100), with [001] along [02-1], in 142.0 Å² and 208 atoms; the film is strained by +0.1% and −1.7% in the plane and +0.5% along its normal", "values": {"electron_barrier_eV": -0.28, "hole_barrier_eV": 0.39, "work_of_separation_J_per_m2": 1.76, "shortest_distance_across_A": 2.0, "interface_dipole_eV": -1.05}, "standard_errors": {"electron_barrier_eV": 0.28, "hole_barrier_eV": 0.28, "interface_dipole_eV": 0.28}, "definitions": {"electron_barrier_eV": "The substrate's conduction edge less the Fermi level.", "hole_barrier_eV": "The Fermi level less the substrate's valence edge.", "work_of_separation_J_per_m2": "The energy to part the interface into two relaxed slabs, with the film still strained.", "shortest_distance_across_A": "The shortest distance between an atom of the substrate and one of the film.", "interface_dipole_eV": "How far joining raises the film's levels against the substrate's, from where a common vacuum level puts them.", "standard_errors": "Rough allowances for tied endings, a field in a slab, charge in r²SCAN's bands or a semimetal's gap on the k-mesh. They aren't statistical, and leave out the method's own error."}, "search": ["the learned potential PET-MAD, with D3's dispersion, relaxed 64 placings of 4 pairs of endings, and has a work of separation of 1.83 J/m² for this one", "InGaSb₂ ends, before relaxing and in one cell of its face, in GaSb, InSb at 2.2 Å", "Y₄C₅ ends, before relaxing and in one cell of its face, in Y, C at 0.5 Å, Y at 1.0 Å, C at 2.4 Å", "InGaSb₂'s indices are on its ordered cell's axes, and its (100) is the (110) face of its parent zincblende"], "other_endings": ["in the same DFT with InGaSb₂ ending in InSb, GaSb at 2.2 Å, which ranks 0.13 J/m² behind: electron barrier −0.24 eV, hole barrier 0.35 eV, dipole −0.94 eV and work of separation 1.63 J/m², with a bare ionisation energy of 4.44 eV for InGaSb₂ and C–Sb nearest across (its joined cell's furthest atom, of Sb, moved 1.73 Å; less sure, for charge in r²SCAN's own bands, a negative barrier and a rearranged joined cell)", "in the same DFT with InGaSb₂ ending in InSb, GaSb at 2.2 Å and Y₄C₅ ending in C, Y at 0.5 Å, C at 0.9 Å, C at 1.3 Å, which ranks 0.58 J/m² behind: electron barrier −0.06 eV, hole barrier 0.18 eV, dipole −1.53 eV and work of separation 1.15 J/m², with a bare ionisation energy of 4.44 eV for InGaSb₂, a bare work function of 2.73 eV for Y₄C₅ and C–Sb nearest across (its joined cell's furthest atom, of In, moved 2.10 Å; less sure, for charge in r²SCAN's own bands, a negative barrier and a rearranged joined cell)"], "bonding": "shortest distance across 2.00 Å (C–Ga, the film's atom first); contacts within 1.17 times their covalent radii and 0.7 Å of both atoms' shortest: C–Ga 2.1 per nm² at 2.00–2.06 Å, C–Sb 1.4 per nm² at 2.18–2.20 Å, Y–Ga 4.9 per nm² at 2.95–3.64 Å, Y–Sb 8.5 per nm² at 3.00–3.75 Å, Y–In 0.7 per nm² at 3.77 Å", "structure": {"cell_A": [[-8.889, 6.388, 0.0], [-4.445, -12.776, 0.0], [0.0, 0.0, 46.08]], "symbols": "In Sb Ga Sb In Sb Ga Sb In Sb Ga Sb In Sb Ga Sb In Sb Ga Sb In Sb Ga Sb In Sb Ga Sb In Sb Ga Sb In Sb Ga Sb In Sb Ga Sb In Sb Ga Sb In Sb Ga Sb In Sb Ga Sb In Sb Ga Sb In Sb Ga Sb In Sb Ga Sb In Sb Ga Sb In Sb Ga Sb In Sb Ga Sb In Sb Ga Sb In Sb Ga Sb In Sb Ga Sb In Sb Ga Sb In Sb Ga Sb In Sb Ga Sb C Y C C Y C Y C Y C Y C C Y C Y C Y C Y C C Y C Y C Y C Y C C Y C Y C Y C Y C C Y C Y C Y C Y C C Y C Y C Y C Y C C Y C Y C Y C Y C C Y C Y C Y C Y C C Y C Y C Y C Y C C Y C Y C Y C Y C C Y C Y C Y C Y C C Y C Y C Y", "substrate_atoms": 100, "positions_from_the_learned_potential_A": [[-8.9, -6.84, 7.65], [-6.67, -1.93, 6.9], [-6.66, -3.14, 9.28], [-8.89, -4.64, 9.34], [-8.89, -6.39, 11.56], [-6.67, -1.71, 11.56], [-6.67, -3.19, 13.78], [-8.89, -4.68, 13.78], [-8.89, -6.39, 16.01], [-6.67, -1.71, 16.01], [-6.67, -3.19, 18.23], [-8.89, -4.68, 18.23], [-8.89, -6.39, 20.45], [-6.67, -1.71, 20.45], [-6.75, -3.13, 22.76], [-8.93, -4.68, 22.7], [-8.95, -6.61, 24.72], [-6.66, -2.08, 25.28], [-8.45, -3.73, 27.28], [-9.5, -6.13, 27.43], [-8.9, -0.45, 7.65], [-6.67, 4.46, 6.9], [-6.66, 3.25, 9.28], [-8.89, 1.75, 9.34], [-8.89, -0.0, 11.56], [-6.67, 4.68, 11.56], [-6.67, 3.19, 13.78], [-8.89, 1.71, 13.78], [-8.89, -0.0, 16.01], [-6.67, 4.68, 16.01], [-6.67, 3.19, 18.23], [-8.89, 1.71, 18.23], [-8.89, -0.0, 20.45], [-6.67, 4.68, 20.45], [-6.73, 3.16, 22.6], [-8.89, 1.71, 22.63], [-8.59, -0.06, 24.75], [-6.79, 4.54, 24.88], [-7.1, 3.17, 27.23], [-9.16, 1.59, 27.04], [-4.45, -6.84, 7.65], [-2.23, -1.93, 6.9], [-2.22, -3.14, 9.28], [-4.44, -4.64, 9.34], [-4.44, -6.39, 11.56], [-2.22, -1.71, 11.56], [-2.22, -3.19, 13.78], [-4.44, -4.68, 13.78], [-4.44, -6.39, 16.01], [-2.22, -1.71, 16.01], [-2.22, -3.19, 18.23], [-4.44, -4.68, 18.23], [-4.44, -6.39, 20.45], [-2.22, -1.71, 20.45], [-2.17, -3.1, 22.71], [-4.45, -4.47, 22.58], [-4.36, -6.35, 24.56], [-2.1, -1.61, 24.96], [-2.64, -2.92, 27.19], [-5.4, -6.16, 27.22], [-4.45, -0.45, 7.65], [-6.67, -8.32, 6.9], [-6.66, -9.53, 9.28], [-4.44, 1.75, 9.34], [-4.44, -0.0, 11.56], [-6.67, -8.1, 11.56], [-6.67, -9.58, 13.78], [-4.44, 1.71, 13.78], [-4.44, -0.0, 16.01], [-6.67, -8.1, 16.01], [-6.67, -9.58, 18.23], [-4.44, 1.71, 18.23], [-4.44, -0.0, 20.45], [-6.67, -8.1, 20.45], [-6.68, -9.72, 22.54], [-4.51, 1.68, 22.71], [-4.52, -0.23, 24.79], [-6.59, -8.08, 24.56], [-6.4, -8.69, 27.12], [-5.05, 0.93, 27.38], [-8.9, 5.94, 7.65], [-11.12, -1.93, 6.9], [-11.11, -3.14, 9.28], [-4.44, -11.02, 9.34], [0.0, 0.0, 11.56], [-11.11, -1.71, 11.56], [-11.11, -3.19, 13.78], [-4.44, -11.07, 13.78], [0.0, 0.0, 16.01], [-11.11, -1.71, 16.01], [-11.11, -3.19, 18.23], [-4.44, -11.07, 18.23], [0.0, 0.0, 20.45], [-11.11, -1.71, 20.45], [-11.13, -3.21, 22.64], [-4.43, -11.11, 22.71], [-13.22, -6.17, 25.11], [-10.96, -1.5, 24.67], [-10.78, -2.27, 27.18], [-3.93, -10.38, 27.11], [-10.72, -4.43, 39.18], [-8.29, -4.2, 38.79], [-8.12, 5.62, 38.31], [-10.66, -4.44, 37.88], [-10.14, -6.86, 37.54], [-8.33, 5.35, 37.03], [-10.31, -3.97, 35.58], [-9.78, -6.35, 35.13], [-12.18, -6.58, 34.6], [-9.76, -3.14, 33.2], [-9.37, -5.76, 32.77], [-11.77, -6.04, 32.29], [-9.94, -3.39, 31.9], [-6.74, 4.35, 31.51], [-11.66, -5.87, 30.97], [-10.37, -3.93, 29.66], [-7.09, 3.79, 29.15], [-12.28, -6.71, 28.68], [-7.02, 0.89, 39.18], [-4.59, 1.13, 38.79], [-8.86, -1.83, 38.31], [-6.96, 0.89, 37.88], [-6.44, -1.54, 37.54], [-9.07, -2.1, 37.03], [-6.61, 1.35, 35.58], [-6.07, -1.03, 35.13], [-8.47, -1.25, 34.6], [-6.03, 2.22, 33.28], [-5.68, -0.45, 32.78], [-8.1, -0.7, 32.32], [-6.25, 1.95, 31.99], [-7.52, -3.07, 31.5], [-7.97, -0.52, 30.99], [-6.71, 1.41, 29.81], [-7.82, -3.5, 29.18], [-8.47, -1.22, 28.7], [-4.79, -8.69, 39.18], [-11.25, -2.07, 38.79], [-2.19, 1.36, 38.31], [-4.73, -8.7, 37.88], [-4.22, -11.12, 37.54], [-2.41, 1.09, 37.03], [-4.39, -8.23, 35.58], [-3.85, -10.61, 35.13], [-6.25, -10.83, 34.6], [-3.82, -7.39, 33.18], [-12.33, -3.65, 32.76], [-5.85, -10.3, 32.27], [-4.03, -7.67, 31.89], [-0.85, 0.03, 31.58], [-5.73, -10.19, 30.95], [-4.48, -8.21, 29.62], [-1.27, -0.61, 29.32], [-6.37, -11.18, 28.69], [-9.98, 3.02, 39.18], [-7.55, 3.26, 38.79], [-2.93, -6.09, 38.31], [-9.92, 3.02, 37.88], [-9.4, 0.59, 37.54], [-3.15, -6.36, 37.03], [-9.57, 3.48, 35.58], [-9.04, 1.1, 35.13], [-2.55, -5.51, 34.6], [-8.97, 4.31, 33.24], [-8.63, 1.67, 32.78], [-2.15, -4.98, 32.3], [-9.16, 4.02, 31.95], [-10.5, -1.0, 31.48], [-2.03, -4.82, 30.98], [-9.57, 3.49, 29.71], [-10.9, -1.53, 29.11], [-2.64, -5.63, 28.69], [-7.76, -6.56, 39.18], [-5.33, -6.32, 38.79], [-5.16, 3.49, 38.31], [-7.7, -6.57, 37.88], [-7.18, -8.99, 37.54], [-5.37, 3.22, 37.03], [-7.35, -6.1, 35.58], [-6.81, -8.48, 35.13], [-9.21, -8.71, 34.6], [-6.79, -5.25, 33.23], [-6.41, -7.9, 32.76], [-8.8, -8.17, 32.32], [-7.0, -5.49, 31.94], [-3.83, 2.17, 31.57], [-8.62, -8.02, 31.0], [-7.39, -5.97, 29.66], [-4.24, 1.55, 29.34], [-9.09, -8.88, 28.76], [-4.05, -1.24, 39.18], [-1.62, -1.0, 38.79], [-5.9, -3.96, 38.31], [-3.99, -1.24, 37.88], [-3.47, -3.67, 37.54], [-6.11, -4.23, 37.03], [-3.65, -0.78, 35.58], [-3.11, -3.16, 35.13], [-5.51, -3.38, 34.6], [-3.06, 0.08, 33.25], [-2.7, -2.6, 32.78], [-5.11, -2.83, 32.29], [-3.27, -0.24, 31.97], [-4.57, -5.24, 31.53], [-4.97, -2.68, 30.97], [-3.64, -0.86, 29.76], [-4.95, -5.71, 29.3], [-5.52, -3.41, 28.63]], "relaxed_positions_A": [[-8.9, -6.84, 7.65], [-6.67, -1.93, 6.9], [-6.66, -3.14, 9.28], [-8.89, -4.64, 9.34], [-8.89, -6.39, 11.56], [-6.67, -1.71, 11.56], [-6.67, -3.19, 13.78], [-8.89, -4.68, 13.78], [-8.89, -6.39, 16.01], [-6.67, -1.71, 16.01], [-6.67, -3.19, 18.23], [-8.89, -4.68, 18.23], [-8.89, -6.39, 20.45], [-6.67, -1.71, 20.45], [-6.72, -3.11, 22.78], [-8.91, -4.68, 22.7], [-8.93, -6.63, 24.71], [-6.61, -2.06, 25.3], [-8.52, -3.71, 27.27], [-9.53, -6.13, 27.4], [-8.9, -0.45, 7.65], [-6.67, 4.46, 6.9], [-6.66, 3.25, 9.28], [-8.89, 1.75, 9.34], [-8.89, 0.0, 11.56], [-6.67, 4.68, 11.56], [-6.67, 3.19, 13.78], [-8.89, 1.71, 13.78], [-8.89, 0.0, 16.01], [-6.67, 4.68, 16.01], [-6.67, 3.19, 18.23], [-8.89, 1.71, 18.23], [-8.89, 0.0, 20.45], [-6.67, 4.68, 20.45], [-6.73, 3.15, 22.6], [-8.89, 1.7, 22.63], [-8.56, -0.06, 24.77], [-6.77, 4.51, 24.88], [-7.14, 3.17, 27.23], [-9.18, 1.59, 27.02], [-4.45, -6.84, 7.65], [-2.23, -1.93, 6.9], [-2.22, -3.14, 9.28], [-4.44, -4.64, 9.34], [-4.44, -6.39, 11.56], [-2.22, -1.71, 11.56], [-2.22, -3.19, 13.78], [-4.44, -4.68, 13.78], [-4.44, -6.39, 16.01], [-2.22, -1.71, 16.01], [-2.22, -3.19, 18.23], [-4.44, -4.68, 18.23], [-4.44, -6.39, 20.45], [-2.22, -1.71, 20.45], [-2.14, -3.09, 22.73], [-4.42, -4.47, 22.58], [-4.3, -6.31, 24.61], [-2.07, -1.66, 25.0], [-2.78, -3.17, 27.06], [-5.46, -6.13, 27.19], [-4.45, -0.45, 7.65], [-6.67, -8.32, 6.9], [-6.66, -9.53, 9.28], [-4.44, 1.75, 9.34], [-4.44, 0.0, 11.56], [-6.67, -8.1, 11.56], [-6.67, -9.58, 13.78], [-4.44, 1.71, 13.78], [-4.44, 0.0, 16.01], [-6.67, -8.1, 16.01], [-6.67, -9.58, 18.23], [-4.44, 1.71, 18.23], [-4.44, 0.0, 20.45], [-6.67, -8.1, 20.45], [-6.68, -9.72, 22.55], [-4.5, 1.67, 22.71], [-4.45, -0.24, 24.77], [-6.55, -8.06, 24.55], [-6.48, -8.69, 27.11], [-5.07, 0.88, 27.38], [-8.9, 5.94, 7.65], [-11.12, -1.93, 6.9], [-11.11, -3.14, 9.28], [-4.44, -11.02, 9.34], [0.0, 0.0, 11.56], [-11.11, -1.71, 11.56], [-11.11, -3.19, 13.78], [-4.44, -11.07, 13.78], [0.0, 0.0, 16.01], [-11.11, -1.71, 16.01], [-11.11, -3.19, 18.23], [-4.44, -11.07, 18.23], [0.0, 0.0, 20.45], [-11.11, -1.71, 20.45], [-11.12, -3.21, 22.65], [-4.42, -11.11, 22.7], [-13.2, -6.2, 25.1], [-10.94, -1.5, 24.67], [-10.8, -2.3, 27.17], [-3.94, -10.39, 27.07], [-10.72, -4.42, 39.21], [-8.29, -4.19, 38.81], [-8.12, 5.63, 38.33], [-10.66, -4.43, 37.91], [-10.14, -6.85, 37.57], [-8.33, 5.36, 37.06], [-10.31, -3.97, 35.61], [-9.77, -6.34, 35.16], [-12.18, -6.57, 34.63], [-9.75, -3.11, 33.21], [-9.38, -5.78, 32.79], [-11.77, -6.03, 32.33], [-9.94, -3.39, 31.92], [-6.75, 4.35, 31.49], [-11.68, -5.9, 31.0], [-10.38, -3.94, 29.67], [-7.1, 3.8, 29.13], [-12.29, -6.68, 28.72], [-7.01, 0.9, 39.21], [-4.58, 1.13, 38.81], [-8.86, -1.83, 38.33], [-6.95, 0.89, 37.91], [-6.44, -1.53, 37.57], [-9.07, -2.09, 37.06], [-6.61, 1.36, 35.61], [-6.07, -1.02, 35.16], [-8.47, -1.25, 34.63], [-6.04, 2.23, 33.28], [-5.7, -0.47, 32.81], [-8.1, -0.7, 32.34], [-6.25, 1.95, 32.0], [-7.52, -3.07, 31.48], [-7.99, -0.52, 31.01], [-6.71, 1.41, 29.79], [-7.84, -3.5, 29.18], [-8.49, -1.22, 28.7], [-4.79, -8.68, 39.21], [-11.25, -2.06, 38.81], [-2.19, 1.37, 38.33], [-4.73, -8.69, 37.91], [-4.21, -11.11, 37.57], [-2.41, 1.1, 37.06], [-4.39, -8.22, 35.61], [-3.85, -10.6, 35.16], [-6.25, -10.83, 34.63], [-3.82, -7.38, 33.18], [-12.35, -3.67, 32.78], [-5.85, -10.29, 32.33], [-4.04, -7.66, 31.9], [-0.86, 0.02, 31.59], [-5.76, -10.2, 31.0], [-4.47, -8.19, 29.6], [-1.27, -0.58, 29.29], [-6.32, -11.13, 28.77], [-9.98, 3.03, 39.21], [-7.55, 3.26, 38.81], [-2.93, -6.08, 38.33], [-9.92, 3.02, 37.91], [-9.4, 0.6, 37.57], [-3.15, -6.35, 37.06], [-9.57, 3.49, 35.61], [-9.03, 1.11, 35.16], [-2.55, -5.5, 34.63], [-8.94, 4.34, 33.23], [-8.65, 1.65, 32.8], [-2.15, -4.97, 32.33], [-9.18, 4.02, 31.96], [-10.51, -1.0, 31.47], [-2.06, -4.84, 31.0], [-9.58, 3.51, 29.68], [-10.93, -1.53, 29.08], [-2.63, -5.6, 28.73], [-7.75, -6.55, 39.21], [-5.32, -6.32, 38.81], [-5.15, 3.5, 38.33], [-7.7, -6.56, 37.91], [-7.18, -8.98, 37.57], [-5.37, 3.23, 37.06], [-7.35, -6.09, 35.61], [-6.81, -8.47, 35.16], [-9.21, -8.7, 34.63], [-6.8, -5.25, 33.24], [-6.42, -7.92, 32.78], [-8.8, -8.17, 32.34], [-6.99, -5.47, 31.95], [-3.83, 2.15, 31.56], [-8.65, -8.02, 31.02], [-7.4, -5.95, 29.64], [-4.25, 1.55, 29.31], [-9.1, -8.87, 28.76], [-4.05, -1.23, 39.21], [-1.62, -0.99, 38.81], [-5.9, -3.95, 38.33], [-3.99, -1.24, 37.91], [-3.47, -3.66, 37.57], [-6.11, -4.22, 37.06], [-3.65, -0.77, 35.61], [-3.11, -3.15, 35.16], [-5.51, -3.38, 34.63], [-3.07, 0.09, 33.26], [-2.72, -2.61, 32.8], [-5.11, -2.83, 32.32], [-3.28, -0.23, 31.98], [-4.58, -5.25, 31.51], [-4.97, -2.68, 31.0], [-3.61, -0.84, 29.73], [-4.96, -5.72, 29.28], [-5.52, -3.38, 28.62]], "largest_force_eV_per_A": 0.037}, "notes_on_the_results": {"warnings": ["r²SCAN inverts InGaSb₂'s bands, at least with spin–orbit coupling, so its shifts are those of its p and s levels at Γ, which were told apart once beforehand. Its edges are less sure for that.", "The Fermi level has reached r²SCAN's own conduction band, whose carriers hold it back, so the barriers are less sure. The edges are read just behind the relaxed atoms.", "A negative barrier's size isn't reliable, since the edges were corrected after the charge had settled, and the k-mesh misses the band's extremum. It means that there is little or no barrier, and that the other is about the gap.", "The joined cell has rearranged, moving an atom of Ga in InGaSb₂ by 1.9 Å, and another search could end elsewhere."]}, "run_times": ["structure search with the learned potential PET-MAD and D3 (208 atoms): 681 s on 16 vCPUs (AMD EPYC).", "r²SCAN+rVV10 potentials and edges of a bulk crystal in our DFT code (4 atoms): 4 s on 16 vCPUs (AMD EPYC).", "HSE06 band edges of a bulk crystal in our DFT code (4 atoms): 6 s on 16 vCPUs (AMD EPYC).", "r²SCAN+rVV10 relaxation of a slab in our DFT code, 7 runs (100 to 208 atoms): 151 to 3,124 s each on 16 vCPUs (Intel Xeon).", "r²SCAN+rVV10 single point of a slab in our DFT code, 3 runs (208 atoms): 358 to 450 s each on 60 vCPUs (Intel Xeon).", "r²SCAN+rVV10 single point of a slab in our DFT code, 4 runs (100 to 108 atoms): 99 to 260 s each on 16 vCPUs (AMD EPYC, Intel Xeon)."]}